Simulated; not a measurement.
{"series": "Reactions with SiF2 in the gas: insertion, at a precursor's I", "what_changes": "the precursor, which may be a fragment of one or the product of its earlier exchanges, and may never have been made", "about": "These values are gathered from the members' own records, and the series may have further members that aren't given here. A pair of members is compared in the methods that have both. The methods disagree on it if two put it in opposite orders, each by more than any stated margin, and it's otherwise too close to tell if one is within that margin. Signs are counted likewise. A percentage is null where the mean size is within the margin. Agreement between methods doesn't show that they're right.", "quantities": [{"quantity": "the reaction's enthalpy at 298 K, in kJ/mol", "methods_and_checks": ["Single points in def2-TZVPD in PySCF, on ωB97X-D3(BJ) structures (or in a few cases ωB97X-V's) that the learned potential OrbMol-v2 proposed, with harmonic thermal terms. Each is one reaction of free molecules in the gas, which was listed by rule, and the pair may react faster in another way. Against measurements on small molecules, ωB97M-V missed three of our five marks. Its reaction enthalpies are off by 7 kJ/mol on average (8%) in 27 cases with no transition metal, which passed, and by 20 (24%) in 14 with one, which missed. Its 16 rates of abstraction are off threefold on average, which passed. Its 12 other rates are off twentyfold, and their changes between like cases by 106%, which missed. The worst are its only two of transition metals: Ti(NMe2)4 with NH3 is ten million times too slow, for no known reason, and Fe(CO)4 with H2, which changes spin, 20,000 times too fast. Its 20 activation energies are off by 7 kJ/mol (42%), which missed. In that order CCSD(T), which lacks that Ti case, is off by 6%, 16%, elevenfold, eightfold and 21%. Four more cases have no calculated rate. Nearly all the rates are of silanes and germanes, and none is of Mo, W, Ru, Rh or Ir, nor of an exchange between centres, a silylation, an addition to an oxo or a transfer of O."], "members": [{"note": "Its own record has doubts.", "ωB97M-V": -102.0, "PW6B95-D3(BJ)": -114.6, "PBE0-D3(BJ)": -129.3, "r²SCAN-D4": -146.4}, {"note": "Its own record has doubts.", "ωB97M-V": -30.5, "PW6B95-D3(BJ)": -47.6, "PBE0-D3(BJ)": -57.2, "r²SCAN-D4": -54.1}, {"note": "Its own record has doubts.", "ωB97M-V": -114.5, "PW6B95-D3(BJ)": -116.9, "PBE0-D3(BJ)": -132.1, "r²SCAN-D4": -130.4}, {"note": "Its own record has doubts.", "ωB97M-V": -79.4, "PW6B95-D3(BJ)": -84.7, "PBE0-D3(BJ)": -99.6, "r²SCAN-D4": -97.8}, {"note": "Its own record has doubts.", "ωB97M-V": -134.4, "PW6B95-D3(BJ)": -144.1, "PBE0-D3(BJ)": -150.5, "r²SCAN-D4": -142.0}, {"note": "Its own record has doubts.", "ωB97M-V": -115.5, "PW6B95-D3(BJ)": -130.1, "PBE0-D3(BJ)": -146.2, "r²SCAN-D4": -151.1}, {"note": "Its own record has doubts.", "ωB97M-V": -115.4, "PW6B95-D3(BJ)": -130.2, "PBE0-D3(BJ)": -136.4, "r²SCAN-D4": -130.1}, {"note": "Its own record has doubts.", "ωB97M-V": -60.2, "PBE0-D3(BJ)": -71.8, "r²SCAN-D4": -63.7}]}, {"quantity": "the enthalpy of the fastest path's highest saddle over the free reactants at 298 K, in kJ/mol", "methods_and_checks": ["Single points in def2-TZVPD in PySCF, on ωB97X-D3(BJ) structures (or in a few cases ωB97X-V's) that the learned potential OrbMol-v2 proposed, with harmonic thermal terms. Each is one reaction of free molecules in the gas, which was listed by rule, and the pair may react faster in another way. Against measurements on small molecules, ωB97M-V missed three of our five marks. Its reaction enthalpies are off by 7 kJ/mol on average (8%) in 27 cases with no transition metal, which passed, and by 20 (24%) in 14 with one, which missed. Its 16 rates of abstraction are off threefold on average, which passed. Its 12 other rates are off twentyfold, and their changes between like cases by 106%, which missed. The worst are its only two of transition metals: Ti(NMe2)4 with NH3 is ten million times too slow, for no known reason, and Fe(CO)4 with H2, which changes spin, 20,000 times too fast. Its 20 activation energies are off by 7 kJ/mol (42%), which missed. In that order CCSD(T), which lacks that Ti case, is off by 6%, 16%, elevenfold, eightfold and 21%. Four more cases have no calculated rate. Nearly all the rates are of silanes and germanes, and none is of Mo, W, Ru, Rh or Ir, nor of an exchange between centres, a silylation, an addition to an oxo or a transfer of O."], "members": [{"member": "CuI + SiF2 → Cu(SiF2I)", "note": "Its own record has doubts.", "ωB97M-V": -76.0, "PW6B95-D3(BJ)": -90.8, "PBE0-D3(BJ)": -102.5, "r²SCAN-D4": -120.1}, {"member": "SiH2I2 + SiF2 → SiH2ISiF2I", "note": "Its own record has doubts.", "ωB97M-V": 62.1, "PW6B95-D3(BJ)": 39.3, "PBE0-D3(BJ)": 28.6, "r²SCAN-D4": 25.2}, {"member": "TiI4 + SiF2 → Ti(SiF2I)I3", "note": "Its own record has doubts.", "ωB97M-V": -5.0, "PBE0-D3(BJ)": -14.5, "r²SCAN-D4": -8.8}], "agreement": {"margin": 4.0, "all methods": {"on_each_member's_sign": {"agree": 3, "disagree": 0}, "on_each_pair's_order": {"agree": 3, "disagree": 0}}, "PBE0-D3(BJ) against ωB97M-V": {"on_each_member's_sign": {"agree": 3, "disagree": 0}, "on_each_pair's_order": {"agree": 3, "disagree": 0}, "mean_difference": -23.2, "mean_absolute_difference_as_percent_of_the_mean_size": 48.6, "mean_absolute_difference_in_changes_between_members_as_percent_of_their_mean_size": 17.4}, "r²SCAN-D4 against ωB97M-V": {"on_each_member's_sign": {"agree": 3, "disagree": 0}, "on_each_pair's_order": {"agree": 3, "disagree": 0}, "mean_difference": -28.3, "mean_absolute_difference_as_percent_of_the_mean_size": 59.3, "mean_absolute_difference_in_changes_between_members_as_percent_of_their_mean_size": 29.2}, "PW6B95-D3(BJ) against ωB97M-V": {"on_each_member's_sign": {"agree": 2, "disagree": 0}, "on_each_pair's_order": {"agree": 1, "disagree": 0}, "mean_difference": -18.8, "mean_absolute_difference_as_percent_of_the_mean_size": 27.2, "mean_absolute_difference_in_changes_between_members_as_percent_of_their_mean_size": 5.8}}}]}